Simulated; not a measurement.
{"formula": "Rh4Sn3P", "space_group": "Pm", "property": "plasma frequency and Fermi velocity", "method": {"name": "r²SCAN", "program": "The DFT code and BoltzTraP2 26.3.1", "known_error": "In our tests on 28 metals, its plasma frequencies missed the measured ones by 13% in the median and were mostly too high, most of all in the magnets Fe and FeSn, at 1.7 and 2.6 times the measured."}, "notes": ["BoltzTraP2 interpolated the bands from 392 irreducible k-points. The sums over the Fermi surface are at 300 K, without spin–orbit coupling. The plasma frequency is Drude's, unscreened. All electrons are taken to have one mean free path λ, which isn't calculated. Correlations that make electrons heavier are left out."], "structure": {"cell": {"a": 5.823, "b": 3.673, "c": 6.53, "beta": 89.93}, "sites": [["Rh", "1a", 0, 0, 0], ["Rh", "1a", 0.4607, 0, 0.9409], ["Rh", "1b", -0.0104, 0.5, 0.4636], ["Rh", "1b", 0.4605, 0.5, 0.5677], ["Sn", "1a", 0.2832, 0, 0.321], ["Sn", "1a", 0.7702, 0, 0.6557], ["Sn", "1b", 0.6882, 0.5, 0.161], ["P", "1b", 0.1805, 0.5, 0.8199]], "relaxed_in": "r²SCAN", "starting_structure": "a guess, made by putting other elements into a known structure and scaling its cell"}, "values": {"plasma_frequency_eV": 3.88, "rms_fermi_velocity_1e5_m_per_s": 4.64, "resistivity_times_mean_free_path_1e-16_ohm_m2": 16.8, "lowest_plasma_frequency_eV": 2.21, "highest_plasma_frequency_eV": 5.21, "resistivity_times_mean_free_path_along_best_axis_1e-16_ohm_m2": 10.5, "resistivity_times_mean_free_path_along_worst_axis_1e-16_ohm_m2": 42.6}, "ground_state": {"method": "r²SCAN", "program": "dft", "energy_above_hull_meV_per_atom": 74, "magnetic_order": "none"}, "notes_on_the_results": {"notes": ["The plasma frequency is 5.21 eV along b, 3.64 at 4° from the normal to the ab plane and 2.21 at 4° from a, with a root mean square of 3.88. On their own k-mesh, these sums have 0.47 states per eV and atom at the Fermi level.", "The resistivity times λ is 10.5 × 10⁻¹⁶ Ω m² along b, 16.7 at 4° from the normal to the ab plane and 42.6 at 4° from a, with a harmonic mean of 16.8."]}, "run_times": {"this_property": ["r²SCAN single point with band energies, 3 runs (8 atoms, 320 k-points): from 17 s (bands at 392 k-points) to 32 s (bands at 320 k-points) on 16 vCPUs (Intel Xeon), summing to 67 s.", "BoltzTraP2, band interpolation and Boltzmann transport, 2 runs (8 atoms, 4 bands): 3 s (154 irreducible k-points) and 4 s (392 irreducible k-points) on 4 vCPUs (AMD EPYC).", "Together these used 18 vCPU-minutes."]}}